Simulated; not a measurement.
{"material": "Pna2₁ CdP₂(100) on Pbcm TlF(100)", "family": "junctions of semiconductors and insulators", "design": {"substrate": "TlF", "film": "CdP2", "fit": 1}, "method": "One abrupt interface between two stoichiometric slabs in vacuum, at 0 K, with the film strained to the substrate. Indices are on the axes of each space group's standard setting. Each crystal was relaxed beforehand in r²SCAN+rVV10 in VASP. The learned potential PET-MAD ranked its faces and endings, and with D3 chose the arrangement, and but for magnetic metals and some other magnets set the film's thinning and inner displacements and each slab's far face, which DFT holds as they are. r²SCAN+rVV10 in our DFT code (PAW, 480 eV, dipole correction) relaxed up to 6 Å on each side of the interface, and the same atoms of each slab alone, for up to three pairs of endings. The values are those of the pair with the highest work of separation less the cost of its two cuts, which is the potential's less what the bare slabs gain in DFT. Band edges are those of the unstrained bulk crystals in HSE06, plus any spin–orbit shift from r²SCAN in VASP, lined up by the atoms' potentials in each slab's middle, and followed to the interface along any field there.", "check_against_measurements": {"summary": "The valence offsets were compared with published measurements on 103 pairs, whatever face was measured, and the conduction offsets on 40, many of them derived from measured gaps. They were 0.91 and 0.93 eV off (root mean square). Half of the valence offsets were within 0.38 eV, but 19 missed by over 1 eV, and the worst by 3.9 eV. Sorted afterwards, those with a face that is said to be made neutral by a partly filled plane, or with a warning of a field, did no better than predicting no change, and those with a gap of over 6 eV were about 1.2 eV off. The work and the dipole are unchecked. About a fifth of the library was added after this comparison: most of its magnets, ordered alloys and semimetals, every crystal of over 24 atoms, and those with Pr, Nd or a noble gas.", "properties": {"valence offset": {"bar": "missed, with a mean error in a change of 0.92 eV, against a bar of 0.35 and 1.76 for predicting no change", "least_change_taken_as_resolved": "0.95 eV"}, "conduction offset": {"bar": "missed, with a mean error in a change of 0.70 eV, against a bar of 0.35 and 1.42 for predicting no change", "least_change_taken_as_resolved": "0.95 eV"}}}, "warnings": ["Nothing tests how far the two crystals would react in time, or whether this interface could be grown. Other faces, endings or oxygen contents can give very different values."], "substrate": {"formula": "TlF", "space_group": "Pbcm", "lattice_lengths_A": [6.046, 5.356, 5.044], "face": "(100)", "cells_in_the_ending": 1, "outer_planes_before_relaxing": "Tl₂, F₂ at 0.8 Å, F₂ at 2.4 Å", "on_the_relaxed_bare_face": "each element's outermost atom lies at a depth of 0.0 Å for Tl and 0.8 Å for F", "hse06_gap_eV": 3.49, "r2scan_rvv10_gap_without_spin_orbit_coupling_eV": 3.12, "spin_orbit_coupling_included": true, "bare_ionisation_energy_eV": 6.1, "bare_electron_affinity_eV": 2.6}, "film": {"formula": "CdP2", "space_group": "Pna2_1", "lattice_lengths_A": [9.919, 5.402, 5.17], "face": "(100)", "cells_in_the_ending": 1, "outer_planes_before_relaxing": "Cd, P at 0.3 Å, P₂ at 1.5 Å, P at 2.7 Å", "on_the_relaxed_bare_face": "each element's outermost atom lies at a depth of 0.0 Å for P and 0.3 Å for Cd", "note": "The lattice lengths are the unstrained crystal's, and the bare levels the strained film's.", "hse06_gap_eV": 2.12, "r2scan_rvv10_gap_without_spin_orbit_coupling_eV": 1.6, "spin_orbit_coupling_included": true, "bare_ionisation_energy_eV": 5.01, "bare_electron_affinity_eV": 2.9}, "fit": "1 cell of CdP₂(100) on 1 of TlF(100), with [001] along [001], in 27.0 Å² and 48 atoms; the film is strained by −0.9% and −2.4% in the plane and +1.7% along its normal", "values": {"valence_offset_eV": 1.46, "conduction_offset_eV": 0.08, "work_of_separation_J_per_m2": 0.43, "shortest_distance_across_A": 3.21, "interface_dipole_eV": 0.37, "alignment": "between types I and II, as the two conduction edges are nearly level"}, "standard_errors": {}, "definitions": {"valence_offset_eV": "The film's valence edge less the substrate's.", "conduction_offset_eV": "The film's conduction edge less the substrate's.", "work_of_separation_J_per_m2": "The energy to part the interface into two relaxed slabs, with the film still strained.", "shortest_distance_across_A": "The shortest distance between an atom of the substrate and one of the film.", "interface_dipole_eV": "How far joining raises the film's levels against the substrate's, from where a common vacuum level puts them."}, "search": ["the learned potential PET-MAD, with D3's dispersion, relaxed 32 placings, and has a work of separation of 0.45 J/m² for this one", "TlF ends, before relaxing and in one cell of its face, in Tl₂, F₂ at 0.8 Å, F₂ at 2.4 Å", "CdP₂ ends, before relaxing and in one cell of its face, in Cd, P at 0.3 Å, P₂ at 1.5 Å, P at 2.7 Å"], "other_endings": [], "bonding": "shortest distance across 3.21 Å (Cd–Tl, the film's atom first); contacts within 1.17 times their covalent radii and 0.7 Å of both atoms' shortest: Cd–Tl 7.4 per nm² at 3.21–3.30 Å", "structure": {"cell_A": [[5.044, 0.0, 0.0], [0.0, 5.356, 0.0], [0.0, 0.0, 50.4]], "symbols": "Tl Tl F F F F Tl Tl Tl Tl F F F F Tl Tl Tl Tl F F F F Tl Tl Cd P P P P Cd Cd P P P P Cd Cd P P P P Cd Cd P P P P Cd", "substrate_atoms": 24, "positions_from_the_learned_potential_A": [[1.26, 2.63, 7.31], [3.78, 0.07, 7.3], [1.27, 5.04, 8.06], [3.79, 3.02, 8.06], [3.78, 0.34, 9.72], [1.26, 2.35, 9.73], [3.78, 2.74, 10.48], [1.26, 5.29, 10.48], [1.26, 2.61, 13.4], [3.78, 0.07, 13.4], [1.26, 5.02, 14.15], [3.78, 3.01, 14.15], [3.78, 0.34, 15.82], [1.26, 2.34, 15.82], [3.78, 2.75, 16.57], [1.26, 5.29, 16.57], [1.26, 2.6, 19.46], [3.78, 0.07, 19.49], [1.26, 5.01, 20.23], [3.79, 3.01, 20.25], [3.74, 0.36, 21.95], [1.32, 2.28, 21.88], [3.78, 2.73, 22.64], [1.27, 5.26, 22.65], [2.62, 1.14, 42.84], [4.34, 4.64, 43.1], [3.23, 3.32, 41.8], [0.58, 0.31, 41.62], [1.66, 4.16, 40.51], [4.95, 2.33, 40.15], [2.42, 4.97, 38.25], [4.17, 1.49, 37.91], [3.16, 3.01, 36.76], [0.64, 0.54, 36.64], [1.65, 2.06, 35.49], [4.94, 3.93, 35.14], [2.42, 1.26, 33.21], [4.17, 4.74, 32.86], [3.16, 3.23, 31.71], [0.64, 0.33, 31.6], [1.65, 4.17, 30.45], [4.94, 2.3, 30.1], [2.42, 5.01, 28.21], [4.18, 1.49, 27.84], [3.13, 3.01, 26.73], [0.69, 0.61, 26.57], [1.79, 1.98, 25.32], [0.05, 3.85, 25.34]], "relaxed_positions_A": [[1.26, 2.63, 7.31], [3.78, 0.07, 7.3], [1.27, 5.04, 8.06], [3.79, 3.02, 8.06], [3.78, 0.34, 9.72], [1.26, 2.35, 9.73], [3.78, 2.74, 10.48], [1.26, 5.29, 10.48], [1.26, 2.61, 13.4], [3.78, 0.07, 13.4], [1.26, 5.02, 14.15], [3.78, 3.01, 14.15], [3.78, 0.34, 15.82], [1.26, 2.34, 15.82], [3.78, 2.75, 16.57], [1.26, 5.29, 16.57], [1.26, 2.61, 19.47], [3.78, 0.07, 19.49], [1.26, 5.0, 20.21], [3.78, 3.02, 20.24], [3.75, 0.39, 21.91], [1.3, 2.28, 21.85], [3.76, 2.73, 22.65], [1.28, 5.28, 22.65], [2.63, 1.14, 42.86], [4.35, 4.65, 43.12], [3.24, 3.32, 41.82], [0.59, 0.31, 41.64], [1.67, 4.16, 40.54], [4.96, 2.34, 40.17], [2.43, 4.98, 38.28], [4.18, 1.49, 37.93], [3.17, 3.01, 36.78], [0.65, 0.55, 36.66], [1.66, 2.06, 35.51], [4.95, 3.93, 35.16], [2.43, 1.26, 33.24], [4.18, 4.75, 32.89], [3.18, 3.23, 31.73], [0.65, 0.34, 31.62], [1.66, 4.18, 30.47], [4.95, 2.31, 30.12], [2.43, 5.01, 28.21], [4.19, 1.49, 27.85], [3.12, 3.0, 26.72], [0.69, 0.6, 26.57], [1.79, 1.97, 25.31], [0.05, 3.84, 25.35]], "largest_force_eV_per_A": 0.075}, "run_times": ["structure search with the learned potential PET-MAD and D3 (48 atoms): 79 s on 16 vCPUs (AMD EPYC).", "r²SCAN+rVV10 potentials and edges of a bulk crystal in our DFT code, 2 runs (8 to 12 atoms): 4 to 7 s each on 16 vCPUs (AMD EPYC).", "HSE06 band edges of a bulk crystal in our DFT code, 2 runs (8 to 12 atoms): 8 to 13 s each on 16 vCPUs (AMD EPYC).", "r²SCAN+rVV10 relaxation of a slab in our DFT code, 3 runs (24 to 48 atoms): 22 to 107 s each on 16 vCPUs (AMD EPYC, Intel Xeon).", "r²SCAN+rVV10 single point of a slab in our DFT code, 3 runs (24 to 48 atoms): 9 to 39 s each on 16 vCPUs (AMD EPYC, Intel Xeon)."]}